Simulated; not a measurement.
{"title": "Diffusion of Pt through RhSi, as an interstitial", "series": ["Guests in RhSi, between the sites", "Pt in silicides, between the sites"], "method": "Plane-wave PAW DFT in our DFT code, in a neutral periodic cell of the ideal crystal, of fixed size, at 0 K, with no zero-point energy or spin–orbit coupling. The learned potential PET-OMat-S 1.0 proposed starting structures, and gives none of the values. r²SCAN relaxed them with quicker settings: a 2×2×2 k-mesh, a smearing of 0.2 eV, coarser grids, larger cores for a host's late metals, and plane waves that fade out around 390 eV. r²SCAN's energies are single points at those structures, on a 6×6×5 mesh (interpolated from a coarser one) with that cutoff at 570 eV and a search for lower electronic and magnetic states, and are extrapolated from a smearing of 0.1 eV to none. PBEsol, RPBE and optB86b-vdW gave single points on the coarse mesh, with spin only where r²SCAN has moments and with those structures stretched to each one's own lattice, and take r²SCAN's correction for the mesh.", "search": "The potential found 19 forms and tried 70 paths between them. r²SCAN then made 26 relaxations, screened the saddles that could matter by single points, and made 16 climbing-image elastic bands, from bent starts. No saddle's vibrations were calculated. The search lets the guest push out a host atom that stays near, but adds no other defect to the ideal crystal. This is diffusion through the perfect lattice, while in a real film grain boundaries are often much faster.", "definitions": "The migration barrier is the highest saddle of the lowest path found on which the guest can travel without end, over the defect's lowest form. The highest saddle over the guest's own element is the solution energy plus the barrier. The guest comes from face-centred cubic Pt. A relaxation volume is by how much the defect would swell the crystal at a fixed shape (which the bulk modulus also assumes), and directions are on the conventional cell's three axes.", "known_errors": "Interstitials' barriers in compounds haven't been checked against measurements. In tests, a final mesh 1.6 times as dense moved 9 barriers by 0.01 eV on average (0.4% of their size, and 0.03 eV at most), and 21 vacancies' formation energies by 0.03 eV on average (1.4% of their size, and 0.13 eV at most). Cells of twice the size moved 14 barriers by 0.09 eV on average (3.0% of their size, and 0.39 eV at most), and 12 vacancies' formation energies by 0.07 eV on average (2.3% of their size, and 0.29 eV at most). VASP in our DFT code's place moved 7 barriers by 0.01 eV on average (0.3% of their size, and 0.02 eV at most), and 4 vacancies' formation energies by 0.01 eV on average (0.3% of their size, and 0.02 eV at most). The search can miss a lower path or form. Of 53 routes that a test searched again, twice as hard and with other potentials, 4 ended with a saddle or a resting form over 0.1 eV lower, and 2 with one that much higher, by up to 23% of the barrier. ", "host": {"name": "RhSi", "structure": "MnP type", "space_group": "Pnma (62)", "r²SCAN lattice constants, Å": [5.545, 3.092, 6.376], "r²SCAN bulk modulus, GPa": 218, "supercell": "96 sites, at least 11.26 Å from their images", "formation energy, eV per atom": {"r²SCAN": -0.85, "PBEsol": -0.89, "RPBE": -0.79, "optB86b-vdW": -0.78}, "r²SCAN mean Bader charges, e": {"Rh": -0.81, "Si": 0.81}, "r²SCAN chemical potentials, in eV from the pure elements'": {"Rh-rich": {"Rh": 0.0, "Si": -1.69}, "Si-rich": {"Rh": -1.69, "Si": 0.0}}}, "values": {"migration barrier, eV": {"r²SCAN": 0.93, "PBEsol": 0.86, "RPBE": 0.87, "optB86b-vdW": 0.96}, "solution energy, eV": {"r²SCAN": 2.69, "PBEsol": 2.81, "RPBE": 2.47, "optB86b-vdW": 2.53}, "highest saddle over the guest's own element, eV": {"r²SCAN": 3.62, "PBEsol": 3.66, "RPBE": 3.34, "optB86b-vdW": 3.49}, "directions": "That barrier is for travel along [0 1 0] or any equivalent.", "migration barrier in all three dimensions, eV": {"r²SCAN": 2.25, "PBEsol": 2.25, "RPBE": 2.13, "optB86b-vdW": 2.25}, "with the guest never resting on a host atom's site": {"lowest such form over the lowest of all, eV": {"r²SCAN": 0.35, "PBEsol": 0.33, "RPBE": 0.31, "optB86b-vdW": 0.34}, "migration barrier from that form, eV": {"r²SCAN": 1.41, "PBEsol": 1.5, "RPBE": 1.3, "optB86b-vdW": 1.44}}, "agreement": "r²SCAN, PBEsol, RPBE and optB86b-vdW put the migration barrier from 0.86 to 0.96 eV, a spread of 11% of r²SCAN's value."}, "rates": {"about": "Each is log₁₀ of a rate in s⁻¹, as ν exp(−E/kT) with that functional's energy. ν is 2.2 THz, the frequency in a sine-shaped well of the limiting hop's r²SCAN height, length and mass. That leaves out the entropy and the number of equivalent hops, which can add two or more decades, and an error of 0.1 eV is 0.75 decades at 400 °C.", "one interstitial's passages over the highest saddle": {"100 °C": {"r²SCAN": -0.2, "PBEsol": 0.7, "RPBE": 0.6, "optB86b-vdW": -0.6}, "400 °C": {"r²SCAN": 5.4, "PBEsol": 5.9, "RPBE": 5.8, "optB86b-vdW": 5.2}, "800 °C": {"r²SCAN": 8.0, "PBEsol": 8.3, "RPBE": 8.3, "optB86b-vdW": 7.8}}}, "the lowest form, in r²SCAN": {"form": "The guest is on a site of Rh, 0.08 Å from its centre. An atom of Rh (2.8 Å from the guest) lies off the sites, 2.19 Å from an atom of Si.", "guest's nearest atoms' distances, Å": {"Si": [2.41, 2.49, 2.49, 2.67, 2.67, 2.79], "Rh": [2.77, 2.86, 2.87, 2.94, 2.94]}, "guest's Bader charge, e": -0.91, "guest's Bader volume, Å³": 18.9, "guest's moment, μB": 0.0, "relaxation volume, Å³": 22.0, "atoms around the guest (x y z from it, Å)": "Si 1.78 0.00 1.63; Si -1.75 1.56 0.83; Si -1.74 -1.56 0.83; Si 1.04 1.93 -1.53; Si 1.04 -1.93 -1.53; Rh 1.05 0.00 -2.56; Si -1.20 0.00 -2.52; Rh -2.78 0.00 -0.70; Rh 2.80 0.00 -0.61; Rh 0.01 1.56 2.49; Rh 0.01 -1.57 2.49; Rh -0.04 3.27 -0.04; Rh -0.04 -3.27 -0.04"}, "the highest saddle, in r²SCAN": {"on a hop in which": "the guest moves 1.62 Å and an atom of Si moves 1.34 Å", "guest's nearest atoms' distances, Å": {"Si": [2.25, 2.28, 2.52, 2.72], "Rh": [2.55, 2.58, 2.67, 2.69]}, "guest's Bader charge, e": -1.29, "guest's Bader volume, Å³": 18.6, "guest's moment, μB": 0.0, "relaxation volume, Å³": 20.9, "atoms around the guest (x y z from it, Å)": "Si 0.35 -0.64 2.13; Si -2.08 0.85 -0.38; Si 0.15 2.49 0.39; Rh -0.92 -0.76 -2.25; Rh 2.03 -0.71 -1.42; Rh 1.93 1.09 1.49; Rh -0.93 1.29 2.17; Si -1.79 -2.02 -0.31; Si 0.84 0.83 -2.89; Rh -0.88 2.34 -1.89; Rh 1.91 2.34 -1.28; Rh 1.86 -2.32 1.38; Rh -0.94 -2.51 1.98"}, "path": {"about": "Energies here are r²SCAN's with the quicker settings, over form A, which is the lowest with the final ones. These hops can be repeated without end, and each round advances the guest by 3.09 Å along [0 1 0] on average.", "forms": {"A": {"energy, eV": 0.0, "form": "The guest is on a site of Rh, 0.08 Å from its centre. An atom of Rh (2.8 Å from the guest) lies off the sites, 2.19 Å from an atom of Si."}, "B": {"energy, eV": 0.36, "form": "The guest lies off the sites, 1.71 Å from the nearest."}, "C": {"energy, eV": 0.7, "form": "The guest is on a site of Si, 0.3 Å from its centre. An atom of Si lies off the sites, 2.25 Å from the guest."}}, "hops": [{"from": "B", "to": "C", "in which": "the guest moves 1.62 Å and an atom of Si moves 1.34 Å", "top, eV": 0.92}, {"from": "C", "to": "B", "in which": "the guest moves 1.62 Å and an atom of Si moves 1.34 Å", "top, eV": 0.92}, {"from": "B", "to": "B", "in which": "an atom of Si moves 0.69 Å and an atom of Si moves 0.69 Å", "top, eV": 0.4}]}, "run_times": ["r²SCAN relaxation of the perfect supercell, in our DFT code (96 atoms): 36 s on 16 vCPUs (AMD EPYC).", "r²SCAN single points at the full cutoff, on the fine mesh with a search for lower electronic states, and on the coarse mesh, in our DFT code, 8 runs (96 to 97 atoms): 33 to 96 s each on one H100.", "single points in PBEsol, RPBE, optB86b-vdW, in our DFT code, 2 runs (96 to 97 atoms): 9 to 37 s each on one H100.", "relaxations of a reference crystal or molecule in each functional, in our DFT code, 8 runs (1 to 8 atoms): 11 to 162 s each on 8 vCPUs (AMD EPYC, AMD EPYC 9755, Intel Xeon).", "a search for forms and paths with the learned potential PET-OMat-S 1.0, which only proposes structures, 2 runs (97 atoms): 1,334 to 1,429 s each on 8 vCPUs (AMD EPYC).", "a stretch of the search for the lowest path, which is many r²SCAN relaxations and elastic bands, in our DFT code (97 atoms): 316 s on one H100."]}